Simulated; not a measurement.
{"series": "Co in place of Al at the dislocations of Al", "what_changes": "the dislocation", "about": "These values are gathered from the members' own records, and the series may have further members that aren't given here. A pair of members is compared in the methods that have both. The methods disagree on it if two put it in opposite orders, each by more than any stated margin, and it's otherwise too close to tell if one is within that margin. Signs are counted likewise. A percentage is null where the mean size is within the margin. Agreement between methods doesn't show that they're right.", "quantities": [{"quantity": "the binding energy at the best place found, in eV (positive for attraction)", "methods_and_checks": ["Plane-wave PAW DFT, on periodic arrays of dislocations 1 to 4 nm apart. PBEsol relaxed the structures, or RPBE those of Fe, Co and Ni, and the other methods are single points. This kind of calculation narrowly missed its check against measurements. r²SCAN gave 9 of 13 bindings within a factor of 1.5 (median error 18%), while H in Al, N in Fe, O in Ta and Ag in Al were 36 to 70% too weak. Differences between like cases had 13 of 16 signs right, but a median error of 53%, where 50% was allowed. That covers only the hosts Al, Fe, Ni, Cu, Ag, Ta and W."], "members": [{"member": "1/2⟨110⟩ 60° dislocation", "PBEsol": 0.4}, {"member": "1/2⟨110⟩ edge dislocation", "RPBE": 0.34}]}]}